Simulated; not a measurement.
{"property": "how strain changes a point defect's energies", "host": "4H-SiC", "formula": "SiC", "defect": "an interstitial O paired with an interstitial O", "symbol": "O_i–O_i", "method": "Plane-wave PAW DFT, in a supercell of 160 sites with one k-point away from Γ, Gaussian smearing of 0.01 eV and no symmetry, at 0 K and without vibrations, dispersion or spin–orbit coupling. Each charge starts from its own lowest site, structure and spin, which a search of many sites, rebonded shapes and random moves had found in r²SCAN and HSE06, without strain and with an older build. HSE06 relaxed the atoms to 0.005 eV/Å without strain, and to 0.01 at each strain of the series. DD-r²SCAN and r²SCAN each moved the atoms again, without strain. Each method has its own lattice and elastic constants, and its cutoff's middle is 510 eV in HSE06, 570 eV in DD-r²SCAN and 570 eV in r²SCAN. DD-r²SCAN is a dielectric-dependent global hybrid on r²SCAN, whose 15.1% of exact exchange is the inverse of r²SCAN's optical permittivity. G₀W₀ gives only the slope of the host's gap, on r²SCAN's orbitals and lattice and among 6×6×2 k-points. Each relaxed cell was searched for lower electronic states. A strained one starts from the unstrained structure and magnetic order, so another form may come lower under strain. Dipoles come from the stress less the perfect supercell's, averaged over the defect's own symmetry. Charged formation energies have Kumagai and Oba's correction, with r²SCAN's static permittivity and its slope in the strain. Their dipoles take the band edge's own slope, in place of the program's estimated offset.", "known_error": "Against measurements, and as a share of their mean size, HSE06 missed the volumes of 12 dopants in Si, Ge, GaAs and diamond by 20% on average, the pressure shifts of 16 levels in Si, Ge, GaAs and InP by 19%, and the traceless dipoles of 6 defects in Si and diamond by 26%, with every clear sign right. Most of those levels' shifts are largely the band's own. No other host was checked, and so no oxide or nitride.", "definitions": "Strain and stress are positive in tension. The conventional cell's a lies along x and its b in the plane of x and y, and tensors are listed as xx, yy, zz, yz, xz and xy. The elastic dipole is minus the formation energy's slope in the strain, with the atoms' chemical potentials fixed. The relaxation volume is that energy's slope in the pressure, where 1 Å³ is 6.24 meV/GPa. It's the crystal's change of volume at a fixed number of sites. An atom's listed neighbours are only its nearest, and may leave out bonds that are over about a tenth longer. A charged defect's values depend on where its electrons go, and have the Fermi level tied to the valence band's top unless they name the conduction band. Where a strain splits either edge, dipoles and slopes take its mean, while the series takes the highest valence state and the lowest conduction one. Under biaxial strain the crystal is a film on the named plane with a free face, and under uniaxial stress a bar along the named direction with free sides, both by linear elasticity. Slopes are for the printed orientation under each equivalent plane or direction. The series takes at each sign the one that lowers the energy most, as if the defect could turn. Each charge is oriented and turned by itself, so the difference of two charges' printed slopes needn't be a level's. The values hold only for the printed form and its copies under the host's symmetry. Any form on an unlike site or along an unlike bond (basal instead of along c, or the reverse) wasn't strained, though it can lie close in energy and have slopes of the other sign.", "notes": ["By the search it can also take the charge +2, at which it wasn't strained."], "host_crystal": {"space_group": "P6_3mc", "a_b_c_Å": {"HSE06": [3.073, 3.073, 10.056], "DD-r²SCAN": [3.069, 3.069, 10.048], "r²SCAN": [3.078, 3.078, 10.077]}, "volume_per_atom_Å3": {"HSE06": 10.28, "DD-r²SCAN": 10.25, "r²SCAN": 10.33}, "bulk_modulus_GPa": {"HSE06": 232, "DD-r²SCAN": 235, "r²SCAN": 227}, "elastic_constants_in_HSE06_GPa": {"C11": 528, "C12": 115, "C13": 57, "C33": 577, "C44": 171, "C66": 207}, "band_gap_eV": {"HSE06": 3.15, "DD-r²SCAN": 3.51, "r²SCAN": 2.61}, "gap_under_pressure_meV_per_GPa": {"HSE06": 2.3, "DD-r²SCAN": 3.0, "r²SCAN": 2.3, "G₀W₀": 4.4}, "dipole_to_add_per_unit_charge_for_the_conduction_band_in_HSE06_eV": [-2.6, -2.6, 6.8, 0.0, 0.0, 0.0]}, "states": [{"charge": 0, "net_spin_μB": 0, "structure_in_HSE06": {"point_group_within_0.1_Å": "m", "in_words": "One O lies between the sites, with 1 C at 1.38 Å and 1 Si at 1.74 Å. One O has 1 C at 1.41 Å, 1 Si at 1.68 Å and 1 Si at 1.90 Å, and lies 0.75 Å from a site of C, which in the perfect crystal has 4 neighbours at a mean 1.88 Å. One C has 2 O at 1.38 to 1.41 Å and 2 Si at 1.85 Å, and lies 0.67 Å from a site of C, which in the perfect crystal has 4 neighbours at a mean 1.88 Å.", "nearest_atoms_Å": ["O -0.01 -0.89 -0.62", "C 0.00 -0.20 0.58", "O 0.01 1.09 0.04", "Si 0.01 2.47 1.01", "Si 0.00 0.44 -1.74", "Si 1.69 -0.63 1.18", "Si -1.70 -0.64 1.18"]}, "Bader_charges_and_volumes_in_HSE06": "O -1.47 e and 8.2 Å³; O -1.51 e and 10.1 Å³; C -0.31 e and 8.5 Å³; the perfect host's C -2.86 e and 16.3 Å³; the perfect host's Si +2.86 e and 4.3 Å³", "elastic_dipole_eV": {"HSE06": [17.1, 25.3, 27.7, -9.3, 0.0, 0.0], "DD-r²SCAN": [17.3, 25.9, 28.1, -9.7, 0.0, 0.0], "r²SCAN": [17.1, 25.7, 27.7, -9.5, 0.0, 0.0]}, "relaxation_volume_Å3": {"HSE06": 16.1, "DD-r²SCAN": 16.2, "r²SCAN": 16.6}, "slopes_of_the_formation_energy": {"meV_per_%_of_biaxial_strain": {"(0 0 1)": {"HSE06": -369, "DD-r²SCAN": -381, "r²SCAN": -379}}, "meV_per_%_of_strain_under_uniaxial_stress": {"[1 0 0]": {"HSE06": -96, "DD-r²SCAN": -100, "r²SCAN": -100}, "[1 1 0], [0 1 0]": {"HSE06": -171, "DD-r²SCAN": -178, "r²SCAN": -178}}}}, {"charge": -2, "net_spin_μB": 0, "structure_in_HSE06": {"point_group_within_0.1_Å": "m", "in_words": "One O lies between the sites, with 1 C at 1.42 Å and 1 Si at 1.63 Å. One O lies between the sites, with 4 Si at 1.77 to 1.88 Å. One C has 1 O at 1.42 Å and 3 Si at 1.83 to 1.90 Å, and lies 0.52 Å from a site of C, which in the perfect crystal has 4 neighbours at a mean 1.88 Å. The host's other largest moves are Si by 0.35 Å.", "nearest_atoms_Å": ["O -0.96 -0.56 -1.00", "C 0.93 0.54 0.01", "O 0.03 0.02 0.99", "Si -1.36 -0.78 0.71", "Si 0.43 0.25 -1.79", "Si 0.60 2.21 0.67", "Si 2.22 -0.58 0.67", "Si -1.04 -2.27 -1.75", "Si -2.49 0.23 -1.76"]}, "Bader_charges_and_volumes_in_HSE06": "O -1.47 e and 9.3 Å³; O -1.75 e and 9.0 Å³; C -1.61 e and 11.8 Å³", "elastic_dipole_eV": {"HSE06": [31.1, 21.0, 22.9, -4.8, -8.3, 8.8], "DD-r²SCAN": [31.9, 21.4, 23.2, -5.0, -8.7, 9.1], "r²SCAN": [31.1, 20.8, 23.0, -4.9, -8.4, 9.0]}, "relaxation_volume_Å3": {"HSE06": 17.2, "DD-r²SCAN": 17.4, "r²SCAN": 17.6}, "relaxation_volume_with_the_Fermi_level_at_the_conduction_band_Å3": {"HSE06": 16.5, "DD-r²SCAN": 16.4, "r²SCAN": 16.9}, "slopes_of_the_formation_energy": {"meV_per_%_of_biaxial_strain": {"(0 0 1)": {"HSE06": -476, "DD-r²SCAN": -491, "r²SCAN": -479}}, "meV_per_%_of_strain_under_uniaxial_stress": {"[1 0 0], [1 1 0]": {"HSE06": -250, "DD-r²SCAN": -259, "r²SCAN": -254}, "[0 1 0]": {"HSE06": -65, "DD-r²SCAN": -70, "r²SCAN": -68}}}}], "levels": [{"transition": "(0/-2)", "above_the_valence_band_eV": {"HSE06": 2.38, "DD-r²SCAN": 2.45, "r²SCAN": 1.89}, "growth_of_its_distance_from_the_valence_band_meV_per_GPa": {"HSE06": 3, "DD-r²SCAN": 4, "r²SCAN": 3}, "growth_of_its_distance_from_the_conduction_band_meV_per_GPa": {"HSE06": -1, "DD-r²SCAN": -1, "r²SCAN": -1}}], "agreement_of_the_methods": "Each of the defect's volumes and slopes has 3 methods. Of the 9 that aren't close to zero, they agree on every sign, and their range is a median 3% of the largest size. They agree on the order of the charges' volumes.", "series_in_HSE06": {"hydrostatic_pressure": {"volume_change_%": [-1.5, 0.0, 1.5], "pressure_GPa": [3.6, 0.0, -3.38], "band_gap_eV": [3.153, 3.146, 3.138], "charge_0": {"change_in_formation_energy_meV": [356, 0, -346], "mean_distance_from_O_to_its_1_nearest_C_Å": [1.391, 1.393, 1.394]}, "charge_-2": {"change_in_formation_energy_meV": [380, 0, -371], "mean_distance_from_O_to_its_1_nearest_C_Å": [1.418, 1.42, 1.422], "mean_distance_from_O_to_its_4_nearest_Si_Å": [1.82, 1.826, 1.832]}, "(0/-2)_above_the_valence_band_eV": [2.393, 2.381, 2.369]}, "biaxial_strain_on_(0 0 1)": {"strain_%": [-2.0, -1.0, 0.0, 1.0, 2.0], "stress_GPa": [-13.7, -6.58, 0.0, 6.06, 11.62], "volume_change_per_unit_strain": 1.8, "band_gap_eV": [2.986, 3.073, 3.146, 3.145, 3.042], "rise_of_the_valence_top_beyond_its_mean_slope_meV": [13, 3, 0, 64, 161], "charge_0": {"change_in_formation_energy_meV": [757, 374, 0, -364, -718], "mean_distance_from_O_to_its_1_nearest_C_Å": [1.386, 1.389, 1.393, 1.397, 1.401]}, "charge_-2": {"change_in_formation_energy_meV": [944, 476, 0, -600, -1259], "mean_distance_from_O_to_its_1_nearest_C_Å": [1.42, 1.42, 1.42, 1.421, 1.422], "mean_distance_from_O_to_its_4_nearest_Si_Å": [1.812, 1.819, 1.826, 1.834, 1.841]}, "(0/-2)_above_the_valence_band_eV": [2.474, 2.432, 2.381, 2.263, 2.11]}, "uniaxial_stress_along_[1 0 0]_unless_another_is_named": {"strain_%": [-1.0, 0.0, 1.0], "stress_GPa": [-5.12, 0.0, 4.87], "volume_change_per_unit_strain": 0.71, "band_gap_eV": [3.04, 3.146, 3.069], "rise_of_the_valence_top_beyond_its_mean_slope_meV": [55, 0, 50], "charge_0": {"direction": ["[1 0 0]", null, "[1 1 0]"], "change_in_formation_energy_meV": [95, 0, -170], "mean_distance_from_O_to_its_1_nearest_C_Å": [1.391, 1.393, 1.394]}, "charge_-2": {"direction": ["[0 1 0]", null, "[1 0 0]"], "change_in_formation_energy_meV": [-45, 0, -348], "mean_distance_from_O_to_its_1_nearest_C_Å": [1.42, 1.42, 1.421], "mean_distance_from_O_to_its_4_nearest_Si_Å": [1.824, 1.826, 1.83]}, "(0/-2)_above_the_valence_band_eV": [2.311, 2.381, 2.292]}}, "run_times": ["HSE06 relaxation and search for lower states of the perfect supercell, in the DFT code (160 atoms): 21 s on one H100.", "HSE06 relaxation and search for lower states, in the DFT code (162 atoms): 24 s on one H100.", "HSE06 relaxations and searches for lower states under strain of the perfect supercell, in the DFT code, 5 runs (160 atoms): 33 to 60 s each on one H200.", "HSE06 relaxations and searches for lower states under strain, in the DFT code (162 atoms): 141 s on one H200.", "HSE06 relaxation and search for lower states, in the DFT code (162 atoms): 41 s on one H200.", "HSE06 relaxations and searches for lower states under strain, in the DFT code (162 atoms): 154 s on one H100.", "DD-r²SCAN relaxation and search for lower states of the perfect supercell, in the DFT code (160 atoms): 26 s on one H100.", "DD-r²SCAN relaxation and search for lower states, in the DFT code, 2 runs (162 atoms): 31 to 33 s each on one H200.", "r²SCAN relaxation and search for lower states of the perfect supercell, in the DFT code (160 atoms): 89 s on 8 vCPUs (AMD EPYC).", "r²SCAN relaxation and search for lower states, in the DFT code, 2 runs (162 atoms): 102 to 119 s each on 8 vCPUs (AMD EPYC)."]}